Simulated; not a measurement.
{"film": "amorphous In–Zn oxide (In:Zn = 1:3)", "defect": "one added O", "series": "Added O atoms in amorphous In–Zn oxide (In:Zn = 1:3), from site to site", "method": "Plane-wave PAW DFT in our DFT code, at the one k-point (¼, ¼, ¼) and at the film's own fixed lattice. r²SCAN found the structures, with the middle of a smooth cutoff at 330 eV in the searches and then at 540 eV. HSE06, DD-PBE0 and HISS are single points at those structures, at 510 eV. DD-PBE0 has 1/ε∞ = 0.252 of exact exchange, by the film's calculated ε∞, and HISS is a double range-separated hybrid. An even number of electrons was relaxed without spin, and then tested for a lower magnetic state in r²SCAN, but in the hybrids only at a peroxide's saddles with a narrow gap. \"HSE06, relaxed\" is no single point, but has each structure converged again in HSE06. At each charge DFT relaxed starting structures about the site. Where a first round of those gave a form of the wanted sort, with an even number of electrons, a learned potential proposed more. The lowest form of that sort was taken, which needn't be the lowest in the cell. Where hops were searched, it then settled, step by step, into any lower minimum that it reaches with its charge kept, either over less than 0.2 eV or, if that minimum is no hop away, by a way no higher than its lowest hop. The film wasn't annealed about it. At −2 the added O is an oxide ion like the rest, and is taken to be the one that is left over when all O are matched to the perfect film's sites by the least movement. At 0 two O are bonded, as a peroxide. The first starts lay within about 3.5 Å of the chosen O, and were followed wherever they relaxed to. The charge −1, which has one hole within 4.2 Å of the added O, was searched from their forms. A single hole counts as trapped if two atoms have at least 0.45 of its spin in r²SCAN, by Hirshfeld's moments. r²SCAN tends to spread a hole, and to distort the film too little about it. It may find none where a hybrid would, and the hybrids' single points may bind one too weakly. That, or a missed form, would make the correlation energy U too low. So a hole was also relaxed in HSE06 directly, with the metals pushed back from one O near the defect, and the spin set there. It began from r²SCAN's lowest minimum, or from the form with no hole, and r²SCAN's starts may include its result. In \"HSE06, relaxed\", levels and comparisons between sites take the lower of the two forms, unless that hole went over 4.2 Å away. Where it's over 0.1 eV the lower, those comparisons leave out the other methods' values that involve this charge, as a film's means always do. They leave out those values in every method where HSE06's hole didn't stay at the defect, and r²SCAN's lies over 0.2 eV above one that spread or went elsewhere. A hop moves the defect by over 1.5 Å, or changes which anions are bonded to each other. It keeps its charge all the way, and in r²SCAN has a barrier back of at least 0.15 eV. Ways on which the charge leaves for a band weren't aimed at, and don't count. An oxide ion often moves by pushing on the next, so any O within 3 Å of it may make that move. But where the spare's own place moves no more than 1.5 Å, it's called a rearrangement, and isn't ranked among the ion's hops. A peroxide's paths were searched without spin, so a lower one on which its two holes part would be missed. A hop's barrier is r²SCAN's highest saddle over the start, with no zero-point energy or correction for images. Where it has several, those within 0.1 eV of that one were tested too, and some lower ones, as where its prefactor is large. So was every saddle at which a peroxide's bond is over 1.6 Å long, or shared with a third O, as the hybrids raise those. Its rate adds the waiting time over any of them that lengthens the wait by a quarter or more in some method. An untested one may still be the slowest. A rate is along that one way, and counts no time in any minimum but the start. A hop's end may fall further. A single hop may be undone, so these aren't the activation energies of diffusion. Climbing-image nudged elastic bands (NEBs) ran towards the likeliest neighbouring minima. A saddle was sought at each hump, and any that converged was relaxed down both sides, until saddles, or NEBs with no hump, joined the two ends, or a few rounds had run. The lowest hops found are given, with each sort of end in turn. Rates are from harmonic transition-state theory with quantum modes and no thermal expansion, times Skodje and Truhlar's tunnelling factor for a parabolic barrier. A prefactor is one saddle's rate divided by exp(−barrier/kT), so it includes the zero-point energy, which the barrier leaves out. Every method's rate has r²SCAN's prefactor, in which any other mode within 15 cm⁻¹ of zero counts as 15. The modes are the whole cell's, at the lower cutoff. Structures and charges are r²SCAN's. A way that was still unjoined after a few rounds of NEBs was dropped, unless those put it under every joined hop, in which case more were run. In, Ga and Zn count as bonded to O, F or N within 2.65, 2.35 and 2.5 Å, and to Cl within 0.35 more. Two anions are bonded within 2.1 Å, or 2.3 with Cl. A metal's count of O leaves out an added O₂. Its bond to O is broken or made if it passes that length by 0.15 Å on both sides.", "film's_making": "The film is modelled by 7 cubic, periodic and stoichiometric cells of 153 atoms, with no surface and no hydrogen of their own. A learned potential cooled each from a melt, at 30 K/ps from 1,900 to 700 K, at no pressure. Most compositions were cooled more slowly, but those like this one then tend to crystallise. 3 more of this film's cells were dropped for beginning to crystallise. r²SCAN relaxed the cells to zero pressure, though a cube keeps a shear stress of about 1 GPa, and aged them: it put a vacancy (neutral, and +2) or a proton at each O, or a hydride beside each metal atom, relaxed, undid that and relaxed again, and kept any form that was over 0.04 eV lower with no O–O or metal–metal bond. A wider search can still find lower ones. A sputtered or ALD film isn't made so, and its structure may differ.", "known_errors": "At 14 sites of seven such defects in two compositions, r²SCAN's search was repeated with about twice the starts and paths. Two, of F and Cl in an O's place, found lower starts and hadn't ended. Of the others' 14 lowest barriers, eight stayed within 0.05 eV, and six fell, by 3 to 23%, so a lower hop is often missed. Converged again in cells four times as large, in r²SCAN at the lower cutoff, 13 barriers moved by 0.06 eV (root mean square; 4% of their mean), and one of them by about 20%. Another, which moves 26 atoms, didn't converge there. At the same structures, 94 r²SCAN barriers, none of them O₂'s, differed in VASP by 0.05 eV (root mean square; 4% of their mean), and the oxide ion's by 9%. Against the RPA at the same structures, 131 barriers of F, Cl, N₂ and the oxide ion differed by 8% in r²SCAN, 4% in HSE06, 5% in DD-PBE0 and 14% in HISS (root mean squares, over their mean of 1.3 eV). But 31 of a peroxide were on average 5% under the RPA's in r²SCAN, and 28% over it in HSE06, 33% in DD-PBE0 and 55% in HISS. These defects' prefactors weren't tested, and nor was the harmonic approximation.", "lab_check": "We know of no measured barrier or rate that is surely this defect's, so these values are unchecked.", "cell": {"atoms": "In18 Zn54 O81", "side_Å": 12.46, "film's_density_g/cm³": 6.03}, "site": "cell 6, site 146, an O that was chosen at random, apart from its cell's others", "charges": [{"charge": "−2", "start": {"it_is": "an oxide ion", "its_anions": [{"atom": "O", "its_metals_(and_how_many_O_each_has)": "Zn at 1.93 Å (4 O), Zn at 1.98 Å (5 O), Zn at 2.00 Å (4 O), Zn at 2.12 Å (5 O)", "Bader_charge_e": -1.27}]}, "other_charges'_lowest_forms,_with_electrons_at_the_conduction_edge": {"0": {"away_Å": 4.1, "over_this_start,_with_that_move_but_no_barrier_eV": {"r²SCAN": 1.26, "HSE06": 1.52, "DD-PBE0": 2.15, "HISS": 2.28, "HSE06, relaxed": 1.56}}, "−1": {"away_Å": 3.0, "over_this_start,_with_that_move_but_no_barrier_eV": {"r²SCAN": 0.51, "HSE06": 0.91, "DD-PBE0": 1.22, "HISS": 1.34, "HSE06, relaxed": 0.91}}}, "search": "22 relaxations at neighbouring places, 16 NEBs and 16 saddles, some of which may be the same", "hops": [{"hop": "the spare oxide ion moves on", "the_spare's_place_moves,_whichever_O_takes_it,_by_Å": 2.18, "saddles_on_the_way": 2, "film's_change": {"furthest_move": "O by 2.18 Å", "move_over_0.5_Å": "3 O and 2 Zn", "bonds_broken": "4 Zn–O", "bonds_made": "1 In–O and 4 Zn–O"}, "saddle": {"its_unstable_mode_moves_most": "O", "moving_O's_metals": "Zn at 1.92 Å (4 O), Zn at 2.00 Å (4 O), Zn at 2.10 Å (5 O), Zn at 2.31 Å (5 O)", "atoms_within_3.5_Å_of_the_moving_O_xyz": "O 0.00 0.00 0.00; Zn -1.66 -0.95 -0.19; Zn 0.40 -0.58 -1.87; Zn -0.43 1.14 1.71; Zn -0.28 2.05 -1.03; Zn 0.18 -2.22 1.54; O -0.58 -0.76 2.58; O -1.36 2.41 0.53; O -0.63 -2.23 -1.72; O -0.25 1.06 -2.86; O 2.26 -0.34 -2.13; O 1.44 1.67 2.30; O -2.72 -0.41 -1.71; In 2.38 -0.25 2.23; O 1.53 2.84 -0.76; O 3.09 -1.38 0.52; Zn 2.70 1.51 -1.49; O -2.69 -2.03 0.94", "imaginary_wavenumber_cm⁻¹": 83}, "end": {"it_is": "an oxide ion", "its_anions": [{"atom": "O", "its_metals_(and_how_many_O_each_has)": "Zn at 2.03 Å (4 O), Zn at 2.11 Å (5 O), Zn at 2.11 Å (5 O), Zn at 2.15 Å (5 O), In at 2.27 Å (6 O)", "Bader_charge_e": -1.31}]}, "end_over_the_start_eV": {"r²SCAN": 0.39, "HSE06": 0.35, "DD-PBE0": 0.35, "HISS": 0.27, "HSE06, relaxed": 0.35}, "barrier_eV": {"r²SCAN": 0.61, "HSE06": 0.63, "DD-PBE0": 0.64, "HISS": 0.67, "HSE06, relaxed": 0.64}, "barrier's_range_across_methods": {"eV": 0.06, "percent_of_their_mean": 9}, "zero-point_change_eV": -0.01, "rates": {"100 °C": {"prefactor_THz": 6.4, "log10_of_the_rate_per_second": {"r²SCAN": 4.6, "HSE06": 4.2, "DD-PBE0": 4.2, "HISS": 3.8, "HSE06, relaxed": 4.2}, "range_in_decades": 0.7}, "250 °C": {"prefactor_THz": 6.5, "log10_of_the_rate_per_second": {"r²SCAN": 6.9, "HSE06": 6.7, "DD-PBE0": 6.7, "HISS": 6.4, "HSE06, relaxed": 6.7}, "range_in_decades": 0.5}, "400 °C": {"prefactor_THz": 6.5, "log10_of_the_rate_per_second": {"r²SCAN": 8.2, "HSE06": 8.1, "DD-PBE0": 8.0, "HISS": 7.8, "HSE06, relaxed": 8.0}, "range_in_decades": 0.4}}}, {"hop": "the spare oxide ion moves on", "the_spare's_place_moves,_whichever_O_takes_it,_by_Å": 5.39, "saddles_on_the_way": 1, "film's_change": {"furthest_move": "O by 1.87 Å", "move_over_0.5_Å": "4 O and 1 Zn", "bonds_broken": "1 In–O and 3 Zn–O", "bonds_made": "1 In–O and 5 Zn–O"}, "saddle": {"its_unstable_mode_moves_most": "O", "moving_O's_metals": "Zn at 1.83 Å (4 O), In at 2.01 Å (5 O)", "atoms_within_3.5_Å_of_the_moving_O_xyz": "O 0.00 0.00 0.00; Zn -0.91 0.95 -1.27; In 1.30 -1.42 0.56; Zn -1.18 -2.34 -0.41; O -1.49 2.49 -0.05; Zn 1.52 2.54 -0.01; Zn -2.44 -0.46 1.64; Zn -0.72 2.36 1.73; O -1.49 -2.18 1.50; O 0.65 -2.82 -0.93; O 1.27 2.14 1.78; O 1.14 -1.15 2.69; O -0.32 0.60 -3.13; O -1.60 0.94 2.68; O 3.30 -0.81 -0.10; Zn 1.40 0.73 3.07", "imaginary_wavenumber_cm⁻¹": 166}, "end": {"it_is": "an oxide ion", "its_anions": [{"atom": "O", "its_metals_(and_how_many_O_each_has)": "Zn at 1.88 Å (4 O), Zn at 2.02 Å (5 O), In at 2.12 Å (6 O), Zn at 2.20 Å (5 O)", "Bader_charge_e": -1.28}]}, "end_over_the_start_eV": {"r²SCAN": 0.04, "HSE06": 0.03, "DD-PBE0": 0.03, "HISS": 0.01, "HSE06, relaxed": 0.01}, "barrier_eV": {"r²SCAN": 0.83, "HSE06": 0.84, "DD-PBE0": 0.84, "HISS": 0.88, "HSE06, relaxed": 0.84}, "barrier's_range_across_methods": {"eV": 0.04, "percent_of_their_mean": 5}, "zero-point_change_eV": -0.01, "rates": {"100 °C": {"prefactor_THz": 22.0, "log10_of_the_rate_per_second": {"r²SCAN": 2.1, "HSE06": 2.0, "DD-PBE0": 1.9, "HISS": 1.5, "HSE06, relaxed": 1.9}, "range_in_decades": 0.6}, "250 °C": {"prefactor_THz": 23.0, "log10_of_the_rate_per_second": {"r²SCAN": 5.3, "HSE06": 5.2, "DD-PBE0": 5.2, "HISS": 4.9, "HSE06, relaxed": 5.2}, "range_in_decades": 0.4}, "400 °C": {"prefactor_THz": 23.0, "log10_of_the_rate_per_second": {"r²SCAN": 7.1, "HSE06": 7.1, "DD-PBE0": 7.0, "HISS": 6.8, "HSE06, relaxed": 7.0}, "range_in_decades": 0.3}}}], "barriers_of_the_other_hops_that_were_found,_in_r²SCAN_at_the_lower_cutoff_eV": [1.16], "notes": ["In r²SCAN, another charge's lowest form lies under the top of every hop that was found, so it may sooner change its charge. Doing so in place may take more."]}, {"charge": "0", "start": {"it_is": "a peroxide ion", "bonds": ["O–O at 1.492 Å"], "its_anions": [{"atom": "O", "its_metals_(and_how_many_O_each_has)": "Zn at 1.98 Å (4 O), In at 2.13 Å (6 O)", "Bader_charge_e": -0.7}, {"atom": "O", "its_metals_(and_how_many_O_each_has)": "Zn at 1.95 Å (4 O), Zn at 2.16 Å (4 O), Zn at 2.19 Å (4 O)", "Bader_charge_e": -0.72}]}, "other_charges'_lowest_forms,_with_electrons_at_the_conduction_edge": {"−1": {"away_Å": 1.6, "over_this_start,_with_that_move_but_no_barrier_eV": {"r²SCAN": -0.75, "HSE06": -0.62, "DD-PBE0": -0.93, "HISS": -0.94, "HSE06, relaxed": -0.65}}, "−2": {"away_Å": 4.1, "over_this_start,_with_that_move_but_no_barrier_eV": {"r²SCAN": -1.26, "HSE06": -1.52, "DD-PBE0": -2.15, "HISS": -2.28, "HSE06, relaxed": -1.56}}}, "search": "36 relaxations at neighbouring places, 16 NEBs and 18 saddles, some of which may be the same", "hops": [{"hop": "the O–O bond passes to another pair of O", "saddles_on_the_way": 1, "film's_change": {"furthest_move": "O by 1.39 Å", "move_over_0.5_Å": "1 O", "bonds_made": "1 In–O"}, "saddle": {"its_unstable_mode_moves_most": "O", "bonds": ["O–O at 2.088 Å"], "its_anions": [{"atom": "O", "its_metals_(and_how_many_O_each_has)": "Zn at 1.88 Å (4 O), In at 2.05 Å (7 O)", "Bader_charge_e": -0.76, "spin": 0.1}, {"atom": "O", "its_metals_(and_how_many_O_each_has)": "Zn at 1.94 Å (4 O), Zn at 1.95 Å (4 O), In at 2.16 Å (7 O)", "Bader_charge_e": -1.0, "spin": 0.33}], "moving_O's_metals": "Zn at 1.88 Å (4 O), In at 2.05 Å (7 O)", "atoms_within_3.5_Å_of_the_moving_O_xyz": "O 0.00 0.00 0.00; Zn -1.41 0.96 -0.80; In 0.74 -1.39 1.32; O -0.01 -1.99 -0.62; O 0.53 1.12 1.73; O -0.85 0.57 -2.65; Zn 0.97 2.64 0.65; O 2.75 -0.82 0.46; Zn -1.79 -2.36 0.09; O -1.57 -1.78 1.91; O -1.96 2.39 0.46; Zn -1.21 2.17 2.25; Zn 0.94 0.44 -3.33", "imaginary_wavenumber_cm⁻¹": 317}, "end": {"it_is": "a peroxide ion", "bonds": ["O–O at 1.516 Å"], "its_anions": [{"atom": "O", "its_metals_(and_how_many_O_each_has)": "Zn at 1.97 Å (4 O), In at 2.09 Å (7 O)", "Bader_charge_e": -0.71}, {"atom": "O", "its_metals_(and_how_many_O_each_has)": "Zn at 1.99 Å (4 O), Zn at 2.00 Å (4 O), In at 2.42 Å (7 O)", "Bader_charge_e": -0.73}]}, "end_over_the_start_eV": {"r²SCAN": 0.18, "HSE06": 0.2, "DD-PBE0": 0.2, "HISS": 0.18, "HSE06, relaxed": 0.2}, "barrier_eV": {"r²SCAN": 1.11, "HSE06": 1.6, "DD-PBE0": 1.61, "HISS": 1.82, "HSE06, relaxed": 1.42}, "barrier's_range_across_methods": {"eV": 0.71, "percent_of_their_mean": 47}, "zero-point_change_eV": -0.04, "rates": {"100 °C": {"prefactor_THz": 26.0, "log10_of_the_rate_per_second": {"r²SCAN": -1.5, "HSE06": -8.1, "DD-PBE0": -8.3, "HISS": -11.2, "HSE06, relaxed": -5.7}, "range_in_decades": 9.6}, "250 °C": {"prefactor_THz": 22.0, "log10_of_the_rate_per_second": {"r²SCAN": 2.7, "HSE06": -2.0, "DD-PBE0": -2.1, "HISS": -4.2, "HSE06, relaxed": -0.3}, "range_in_decades": 6.9}, "400 °C": {"prefactor_THz": 20.0, "log10_of_the_rate_per_second": {"r²SCAN": 5.0, "HSE06": 1.3, "DD-PBE0": 1.3, "HISS": -0.3, "HSE06, relaxed": 2.7}, "range_in_decades": 5.3}}, "notes": ["At the saddle, in r²SCAN, HSE06, DD-PBE0, HISS and relaxed HSE06, it's at least partly spin-polarised, though the structure was found without spin."]}], "barriers_of_the_other_hops_that_were_found,_in_r²SCAN_at_the_lower_cutoff_eV": [1.37, 2.19], "notes": ["r²SCAN's search found a way at about 0.54 eV on which its charge or spin doesn't stay in place, and which isn't counted.", "r²SCAN's search also met a minimum 0.21 eV under the start, with the defect 3.3 Å away and 2 of the atoms moved by over 0.5 Å.", "In r²SCAN, HSE06, DD-PBE0, HISS and relaxed HSE06, another charge's lowest form lies under the top of every hop that was found, so it may sooner change its charge in a film that has free electrons. Doing so in place may take more."]}], "note_on_the_runs": "A run of rough relaxations has up to four, with the time of all and the steps of the longest.", "run_times": ["rough r²SCAN relaxations of a search, in our DFT code, 15 runs (154 atoms): 219 to 753 s each on 4 vCPUs (AMD EPYC, AMD EPYC 9755, Intel Xeon).", "rough r²SCAN bands, with their saddles and descents, in our DFT code, 32 runs (154 atoms): 224 to 2,795 s each on 4 vCPUs (AMD EPYC, AMD EPYC 9755, Intel Xeon).", "r²SCAN saddle search and single point, in our DFT code, 3 runs (154 atoms): 220 to 680 s each on 8 vCPUs (AMD EPYC, AMD EPYC 9755).", "single points in HSE06, DD-PBE0, HISS, with the search for lower states, in our DFT code, 6 runs (154 atoms): 35 to 110 s each on one H100.", "HSE06 saddle search and single point, in our DFT code, 3 runs (154 atoms): 23 to 134 s each on one H100.", "r²SCAN relaxation and single point, in our DFT code, 3 runs (154 atoms): 391 to 402 s each on 8 vCPUs (Intel Xeon).", "HSE06 relaxation and single point, in our DFT code, 3 runs (154 atoms): 20 to 26 s each on one H100.", "the whole cell's rough r²SCAN force constants, by finite differences, in our DFT code, 5 runs (154 atoms): 143 to 150 s each on one H100."]}